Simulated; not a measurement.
{"material": "Pm-3m TbHg(110) on P2₁/c ZnAs₂(100)", "family": "metals on semiconductors and insulators", "design": {"substrate": "ZnAs2", "film": "TbHg", "fit": 1}, "method": "One abrupt interface between two stoichiometric slabs in vacuum, at 0 K, with the film strained to the substrate. Indices are on the axes of each space group's standard setting. Each crystal was relaxed beforehand in r²SCAN+rVV10 in VASP. The learned potential PET-MAD ranked its faces and endings, and with D3 chose the arrangement, and but for magnetic metals and some other magnets set the film's thinning and inner displacements and each slab's far face, which DFT holds as they are. r²SCAN+rVV10 in our DFT code (PAW, 480 eV, dipole correction) relaxed up to 6 Å on each side of the interface, and the same atoms of each slab alone, for up to three pairs of endings. The values are those of the pair with the highest work of separation less the cost of its two cuts, which is the potential's less what the bare slabs gain in DFT. Band edges are those of the unstrained bulk crystals in HSE06, plus any spin–orbit shift from r²SCAN in VASP, lined up by the atoms' potentials in each slab's middle, and followed to the interface along any field there.", "check_against_measurements": {"summary": "The barriers were compared with published measurements on 249 pairs, whatever face was measured and with a pair's two barriers related by its measured gap, and were 0.45 eV off for electrons and 0.53 for holes (root mean square), with the largest misses on wide gaps. Their differences between two substrates under one metal beat predicting none, though for electrons only narrowly without the gaps of over 5 eV, but those between two metals on one substrate didn't: they were 0.44 eV off against 0.38, though 70% of those measured at 0.2 eV or more had the right sign. The works were compared with those of 62 pairs, mostly from liquid drops on ceramics or glass and then raised by 28% (the median by which the solid metals' calculated surface energies exceed their liquids' measured surface tensions), and were 0.76 J/m² too high on average, most of all on nitrides, SiC and diamond, and their differences were worse than predicting none (1.04 against 0.54 J/m²). The dipole is unchecked. Where two metals' barriers were calculated to differ by 0.65 eV or more, the measured difference was typically a third of that, so a ranking of metals is the calculation's, and may not hold in real contacts. The 25 electron barriers that were calculated at 0.6 eV or less, with 1.5 eV or more for holes, were 0.5 eV too low on average. About a fifth of the library was added after this comparison: most of its magnets, ordered alloys and semimetals, every crystal of over 24 atoms, and those with Pr, Nd or a noble gas. Eleven electron barriers with those metals, seven of them Cr's, were then 0.77 eV off, or 0.43 without Cr on BN, which was 2.2 eV too low. Three more were stopped unfinished.", "properties": {"electron barrier": {"bar": "missed, with an error in a change of substrate of 0.63 eV, against a bar of 0.40 and 1.31 for predicting no change", "least_change_taken_as_resolved": "0.65 eV"}, "hole barrier": {"bar": "missed, with an error in a change of substrate of 0.80 eV, against a bar of 0.40 and 1.71 for predicting no change", "least_change_taken_as_resolved": "0.8 eV"}}, "failed": {"a barrier's change between two metals on one substrate": "an error of 0.44 eV, against a bar of 0.40 and 0.38 for predicting no change", "work of separation": "an error in a change of 1.04 J/m², against a bar of 0.45 and 0.54 for predicting no change"}}, "known_limit": "Against measurements of liquid metals on crystals with a gap, this method's works of separation did worse than predicting no change. They are those of ideal, clean faces, and can be many times the measured ones, above all on diamond, SiC and nitrides. Where our DFT code holds a lanthanide's 4f shell in the core, it uses pslibrary's PAW files with an added f projector. That projector was set by agreement with VASP, so a repeat in VASP isn't wholly independent.", "warnings": ["The 4f electrons of Tb are held in the core, as for a trivalent atom, by pslibrary's PAW files with an added f projector that was set by agreement with VASP.", "Nothing tests how far the two crystals would react in time, or whether this interface could be grown. Other faces, endings or oxygen contents can give very different values."], "caution": "Some of these results are doubtful; see the notes after them.", "substrate": {"formula": "ZnAs2", "space_group": "P2_1/c", "lattice_lengths_A": [9.262, 7.651, 7.978], "face": "(100)", "cells_in_the_ending": 1, "outer_planes_before_relaxing": "Zn₂As₂, As₄ at 1.3 Å, Zn₂As₂ at 2.8 Å", "on_the_relaxed_bare_face": "each element's outermost atom lies at a depth of 0.0 Å for As and 0.5 Å for Zn", "hse06_gap_eV": 0.88, "r2scan_rvv10_gap_without_spin_orbit_coupling_eV": 0.49, "spin_orbit_coupling_included": true, "bare_ionisation_energy_eV": 4.61, "bare_electron_affinity_eV": 3.73}, "film": {"formula": "TbHg", "space_group": "Pm-3m", "lattice_lengths_A": [3.695, 3.695, 3.695], "face": "(110)", "cells_in_the_ending": 1, "outer_planes_before_relaxing": "TbHg, TbHg at 2.6 Å", "on_the_relaxed_bare_face": "each element's outermost atom lies at a depth of 0.0 Å for Tb and 0.0 Å for Hg", "note": "The lattice lengths are the unstrained crystal's, and the bare levels the strained film's.", "bare_work_function_eV": 3.64}, "fit": "6 cells of TbHg(110) on 2 of ZnAs₂(100), with [001] along [010], in 122.1 Å² and 204 atoms; the film is strained by +3.5% and +1.8% in the plane and −2.2% along its normal", "values": {"electron_barrier_eV": 0.22, "hole_barrier_eV": 0.66, "work_of_separation_J_per_m2": 1.36, "shortest_distance_across_A": 2.61, "interface_dipole_eV": -0.31}, "standard_errors": {"electron_barrier_eV": 0.2, "hole_barrier_eV": 0.2, "interface_dipole_eV": 0.2}, "definitions": {"electron_barrier_eV": "The substrate's conduction edge less the Fermi level.", "hole_barrier_eV": "The Fermi level less the substrate's valence edge.", "work_of_separation_J_per_m2": "The energy to part the interface into two relaxed slabs, with the film still strained.", "shortest_distance_across_A": "The shortest distance between an atom of the substrate and one of the film.", "interface_dipole_eV": "How far joining raises the film's levels against the substrate's, from where a common vacuum level puts them.", "standard_errors": "Rough allowances for tied endings, a field in a slab, charge in r²SCAN's bands or a semimetal's gap on the k-mesh. They aren't statistical, and leave out the method's own error."}, "search": ["the learned potential PET-MAD, with D3's dispersion, relaxed 32 placings, and has a work of separation of 1.31 J/m² for this one", "ZnAs₂ ends, before relaxing and in one cell of its face, in Zn₂As₂, As₄ at 1.3 Å, Zn₂As₂ at 2.8 Å", "TbHg ends, before relaxing and in one cell of its face, in TbHg, TbHg at 2.6 Å", "the potential has no spin, and was given Y in place of Tb"], "other_endings": [], "bonding": "shortest distance across 2.61 Å (Hg–Zn, the film's atom first); contacts within 1.17 times their covalent radii and 0.7 Å of both atoms' shortest: Hg–Zn 3.3 per nm² at 2.61–2.92 Å, Hg–As 1.6 per nm² at 2.76–2.87 Å, Tb–Zn 4.9 per nm² at 2.88–3.36 Å, Tb–As 5.7 per nm² at 2.92–3.24 Å", "structure": {"cell_A": [[7.651, 0.0, 0.0], [0.0, 15.955, 0.0], [0.0, 0.0, 51.2]], "symbols": "Zn Zn As As As As As As Zn Zn As As As As Zn Zn As As As As As As Zn Zn Zn Zn As As As As As As Zn Zn As As As As Zn Zn As As As As As As Zn Zn Zn Zn As As As As As As Zn Zn As As As As Zn Zn As As As As As As Zn Zn Zn Zn As As As As As As Zn Zn As As As As Zn Zn As As As As As As Zn Zn Zn Zn As As As As As As Zn Zn As As As As Zn Zn As As As As As As Zn Zn Zn Zn As As As As As As Zn Zn As As As As Zn Zn As As As As As As Zn Zn Tb Hg Tb Hg Tb Hg Tb Hg Tb Hg Tb Hg Tb Hg Tb Hg Tb Hg Tb Hg Tb Hg Tb Hg Tb Hg Tb Hg Tb Hg Tb Hg Tb Hg Tb Hg Tb Hg Tb Hg Tb Hg Tb Hg Tb Hg Tb Hg Tb Hg Tb Hg Tb Hg Tb Hg Tb Hg Tb Hg", "substrate_atoms": 144, "positions_from_the_learned_potential_A": [[4.9, 4.98, 7.3], [6.58, 0.99, 7.29], [4.22, 0.97, 6.75], [7.25, 4.96, 6.75], [3.85, 2.94, 8.17], [7.62, 6.94, 8.17], [3.89, 7.01, 8.23], [7.59, 3.02, 8.23], [1.9, 6.97, 9.63], [1.92, 2.98, 9.64], [5.69, 3.0, 9.79], [5.79, 6.99, 9.79], [1.95, 4.98, 10.97], [1.87, 0.99, 10.97], [5.75, 1.01, 11.14], [5.72, 4.99, 11.14], [3.74, 1.01, 12.53], [0.09, 5.0, 12.53], [3.77, 4.97, 12.57], [0.06, 0.98, 12.57], [3.25, 6.99, 13.86], [0.57, 3.0, 13.86], [3.05, 2.98, 13.89], [0.77, 6.97, 13.89], [4.6, 6.98, 15.9], [6.88, 2.99, 15.9], [4.4, 2.98, 15.93], [7.08, 6.96, 15.93], [3.88, 4.99, 17.22], [7.59, 1.01, 17.22], [3.91, 0.97, 17.26], [7.57, 4.96, 17.26], [1.91, 0.99, 18.68], [1.92, 4.98, 18.68], [5.7, 4.98, 18.81], [5.77, 0.99, 18.81], [1.95, 6.98, 20.02], [1.88, 2.99, 20.02], [5.74, 2.99, 20.15], [5.73, 6.98, 20.15], [3.74, 3.01, 21.57], [0.09, 7.0, 21.57], [3.77, 6.97, 21.61], [0.06, 2.98, 21.61], [3.25, 1.01, 22.9], [0.57, 5.0, 22.9], [3.05, 4.98, 22.94], [0.77, 0.99, 22.94], [4.6, 1.0, 24.94], [6.88, 4.99, 24.94], [4.4, 4.97, 24.97], [7.08, 0.98, 24.97], [3.88, 6.99, 26.26], [7.59, 3.0, 26.26], [3.91, 2.97, 26.3], [7.57, 6.96, 26.3], [1.91, 2.93, 27.7], [1.9, 7.0, 27.68], [5.72, 7.0, 27.85], [5.77, 2.98, 27.85], [2.04, 0.97, 29.1], [1.79, 4.97, 28.97], [5.74, 4.99, 29.11], [5.71, 1.02, 29.23], [3.71, 5.1, 30.44], [0.1, 1.04, 30.56], [3.81, 1.02, 30.79], [7.65, 4.9, 30.62], [3.38, 3.26, 31.99], [0.57, 6.92, 31.9], [3.17, 6.96, 31.98], [0.65, 2.9, 32.03], [4.9, 12.96, 7.3], [6.58, 8.97, 7.29], [4.22, 8.95, 6.75], [7.25, 12.94, 6.75], [3.85, 10.92, 8.17], [7.62, 14.91, 8.17], [3.89, 14.99, 8.23], [7.59, 11.0, 8.23], [1.9, 14.95, 9.63], [1.92, 10.96, 9.64], [5.69, 10.98, 9.79], [5.79, 14.97, 9.79], [1.95, 12.95, 10.97], [1.87, 8.96, 10.97], [5.75, 8.99, 11.14], [5.72, 12.97, 11.14], [3.74, 8.99, 12.53], [0.09, 12.98, 12.53], [3.77, 12.95, 12.57], [0.06, 8.96, 12.57], [3.25, 14.96, 13.86], [0.57, 10.97, 13.86], [3.05, 10.96, 13.89], [0.77, 14.95, 13.89], [4.6, 14.96, 15.9], [6.88, 10.97, 15.9], [4.4, 10.95, 15.93], [7.08, 14.94, 15.93], [3.88, 12.97, 17.22], [7.59, 8.98, 17.22], [3.91, 8.95, 17.26], [7.57, 12.94, 17.26], [1.91, 8.97, 18.68], [1.92, 12.96, 18.68], [5.7, 12.96, 18.81], [5.77, 8.97, 18.81], [1.95, 14.96, 20.02], [1.88, 10.97, 20.02], [5.74, 10.97, 20.15], [5.73, 14.95, 20.15], [3.74, 10.99, 21.57], [0.09, 14.97, 21.57], [3.77, 14.94, 21.61], [0.06, 10.95, 21.61], [3.25, 8.98, 22.9], [0.57, 12.97, 22.9], [3.05, 12.96, 22.94], [0.77, 8.97, 22.94], [4.6, 8.98, 24.94], [6.88, 12.97, 24.94], [4.4, 12.95, 24.97], [7.08, 8.96, 24.97], [3.88, 14.97, 26.26], [7.59, 10.98, 26.26], [3.91, 10.95, 26.3], [7.57, 14.94, 26.3], [1.9, 10.97, 27.7], [1.93, 14.95, 27.71], [5.69, 14.98, 27.88], [5.78, 10.97, 27.87], [1.95, 8.98, 29.05], [1.87, 12.95, 29.07], [5.71, 12.97, 29.18], [5.74, 8.97, 29.19], [3.73, 12.94, 30.62], [0.1, 9.0, 30.65], [3.79, 8.91, 30.63], [0.01, 12.98, 30.61], [3.46, 10.88, 32.06], [0.29, 15.01, 32.02], [3.29, 14.83, 32.12], [0.37, 11.1, 32.09], [5.61, 4.76, 44.41], [7.53, 2.11, 44.45], [5.62, 2.1, 41.91], [7.53, 4.77, 41.92], [5.62, 4.77, 39.35], [7.53, 2.11, 39.35], [5.65, 2.12, 36.85], [7.49, 4.77, 36.61], [5.44, 4.6, 33.88], [7.48, 2.25, 34.43], [5.61, 15.4, 44.41], [7.53, 12.75, 44.45], [5.62, 12.74, 41.91], [7.53, 15.4, 41.92], [5.62, 15.41, 39.35], [7.53, 12.75, 39.35], [5.64, 12.76, 36.76], [7.45, 15.43, 36.86], [5.69, 15.36, 34.05], [7.64, 12.54, 34.38], [5.61, 10.08, 44.41], [7.53, 7.43, 44.45], [5.62, 7.42, 41.91], [7.53, 10.09, 41.92], [5.62, 10.09, 39.35], [7.53, 7.43, 39.35], [5.64, 7.42, 36.89], [7.52, 10.12, 36.79], [5.57, 10.22, 34.08], [7.14, 7.4, 34.4], [1.79, 4.76, 44.41], [3.7, 2.11, 44.45], [1.8, 2.1, 41.91], [3.7, 4.77, 41.92], [1.79, 4.77, 39.35], [3.71, 2.11, 39.35], [1.8, 2.24, 36.85], [3.73, 4.76, 36.57], [1.69, 4.98, 33.93], [3.81, 1.92, 34.56], [1.79, 15.4, 44.41], [3.7, 12.75, 44.45], [1.8, 12.74, 41.91], [3.7, 15.4, 41.92], [1.79, 15.41, 39.35], [3.71, 12.75, 39.35], [1.83, 12.68, 36.83], [3.75, 15.37, 36.87], [1.73, 15.49, 34.47], [3.67, 13.01, 34.38], [1.79, 10.08, 44.41], [3.7, 7.43, 44.45], [1.8, 7.42, 41.91], [3.7, 10.09, 41.92], [1.79, 10.09, 39.35], [3.71, 7.43, 39.35], [1.78, 7.34, 36.83], [3.74, 10.06, 36.72], [1.78, 9.79, 34.22], [3.88, 7.35, 34.45]], "relaxed_positions_A": [[4.9, 4.98, 7.3], [6.58, 0.99, 7.29], [4.22, 0.97, 6.75], [7.25, 4.96, 6.75], [3.85, 2.94, 8.17], [7.62, 6.94, 8.17], [3.89, 7.01, 8.23], [7.59, 3.02, 8.23], [1.9, 6.97, 9.63], [1.92, 2.98, 9.64], [5.69, 3.0, 9.79], [5.79, 6.99, 9.79], [1.95, 4.98, 10.97], [1.87, 0.99, 10.97], [5.75, 1.01, 11.14], [5.72, 4.99, 11.14], [3.74, 1.01, 12.53], [0.09, 5.0, 12.53], [3.77, 4.97, 12.57], [0.06, 0.98, 12.57], [3.25, 6.99, 13.86], [0.57, 3.0, 13.86], [3.05, 2.98, 13.89], [0.77, 6.97, 13.89], [4.6, 6.98, 15.9], [6.88, 2.99, 15.9], [4.4, 2.98, 15.93], [7.08, 6.96, 15.93], [3.88, 4.99, 17.22], [7.59, 1.01, 17.22], [3.91, 0.97, 17.26], [7.57, 4.96, 17.26], [1.91, 0.99, 18.68], [1.92, 4.98, 18.68], [5.7, 4.98, 18.81], [5.77, 0.99, 18.81], [1.95, 6.98, 20.02], [1.88, 2.99, 20.02], [5.74, 2.99, 20.15], [5.73, 6.98, 20.15], [3.74, 3.01, 21.57], [0.09, 7.0, 21.57], [3.77, 6.97, 21.61], [0.06, 2.98, 21.61], [3.25, 1.01, 22.9], [0.57, 5.0, 22.9], [3.05, 4.98, 22.94], [0.77, 0.99, 22.94], [4.6, 1.0, 24.94], [6.88, 4.99, 24.94], [4.4, 4.97, 24.97], [7.08, 0.98, 24.97], [3.88, 6.99, 26.26], [7.59, 3.0, 26.26], [3.91, 2.97, 26.3], [7.57, 6.96, 26.3], [1.91, 2.95, 27.72], [1.91, 6.99, 27.72], [5.71, 6.99, 27.84], [5.77, 2.98, 27.85], [2.0, 0.97, 29.09], [1.84, 4.97, 29.04], [5.75, 4.99, 29.15], [5.69, 1.01, 29.22], [3.74, 5.06, 30.55], [0.09, 1.03, 30.57], [3.76, 0.96, 30.75], [7.69, 4.93, 30.66], [3.3, 3.12, 32.01], [0.58, 6.94, 31.97], [3.16, 6.98, 32.04], [0.61, 2.9, 32.06], [4.9, 12.96, 7.3], [6.58, 8.97, 7.29], [4.22, 8.95, 6.75], [7.25, 12.94, 6.75], [3.85, 10.92, 8.17], [7.62, 14.91, 8.17], [3.89, 14.99, 8.23], [7.59, 11.0, 8.23], [1.9, 14.95, 9.63], [1.92, 10.96, 9.64], [5.69, 10.98, 9.79], [5.79, 14.97, 9.79], [1.95, 12.95, 10.97], [1.87, 8.96, 10.97], [5.75, 8.99, 11.14], [5.72, 12.97, 11.14], [3.74, 8.99, 12.53], [0.09, 12.98, 12.53], [3.77, 12.95, 12.57], [0.06, 8.96, 12.57], [3.25, 14.96, 13.86], [0.57, 10.97, 13.86], [3.05, 10.96, 13.89], [0.77, 14.95, 13.89], [4.6, 14.96, 15.9], [6.88, 10.97, 15.9], [4.4, 10.95, 15.93], [7.08, 14.94, 15.93], [3.88, 12.97, 17.22], [7.59, 8.98, 17.22], [3.91, 8.95, 17.26], [7.57, 12.94, 17.26], [1.91, 8.97, 18.68], [1.92, 12.96, 18.68], [5.7, 12.96, 18.81], [5.77, 8.97, 18.81], [1.95, 14.96, 20.02], [1.88, 10.97, 20.02], [5.74, 10.97, 20.15], [5.73, 14.95, 20.15], [3.74, 10.99, 21.57], [0.09, 14.97, 21.57], [3.77, 14.94, 21.61], [0.06, 10.95, 21.61], [3.25, 8.98, 22.9], [0.57, 12.97, 22.9], [3.05, 12.96, 22.94], [0.77, 8.97, 22.94], [4.6, 8.98, 24.94], [6.88, 12.97, 24.94], [4.4, 12.95, 24.97], [7.08, 8.96, 24.97], [3.88, 14.97, 26.26], [7.59, 10.98, 26.26], [3.91, 10.95, 26.3], [7.57, 14.94, 26.3], [1.9, 10.97, 27.71], [1.93, 14.95, 27.71], [5.69, 14.97, 27.85], [5.78, 10.96, 27.85], [1.92, 8.98, 29.07], [1.87, 12.96, 29.05], [5.7, 12.97, 29.18], [5.74, 8.97, 29.22], [3.71, 12.92, 30.61], [0.1, 9.04, 30.67], [3.75, 8.9, 30.64], [0.02, 12.99, 30.61], [3.4, 10.88, 32.07], [0.36, 15.0, 32.01], [3.21, 14.8, 32.13], [0.46, 11.12, 32.1], [5.64, 4.76, 44.45], [7.55, 2.1, 44.49], [5.65, 2.1, 41.95], [7.55, 4.76, 41.95], [5.64, 4.76, 39.39], [7.55, 2.1, 39.39], [5.69, 2.1, 36.9], [7.43, 4.75, 36.48], [5.53, 4.65, 33.81], [7.48, 2.23, 34.48], [5.64, 15.39, 44.45], [7.55, 12.74, 44.49], [5.65, 12.73, 41.95], [7.55, 15.4, 41.95], [5.64, 15.4, 39.39], [7.55, 12.74, 39.39], [5.66, 12.74, 36.78], [7.49, 15.34, 36.92], [5.73, 15.4, 34.04], [7.65, 12.54, 34.41], [5.64, 10.08, 44.45], [7.55, 7.42, 44.49], [5.65, 7.41, 41.95], [7.55, 10.08, 41.95], [5.64, 10.08, 39.39], [7.55, 7.42, 39.39], [5.65, 7.42, 36.94], [7.52, 10.2, 36.82], [5.57, 10.16, 34.08], [7.19, 7.38, 34.48], [1.81, 4.76, 44.45], [3.72, 2.1, 44.49], [1.82, 2.1, 41.95], [3.72, 4.76, 41.95], [1.82, 4.76, 39.39], [3.73, 2.1, 39.39], [1.82, 2.25, 36.89], [3.81, 4.77, 36.52], [1.77, 4.9, 33.99], [3.9, 2.02, 34.59], [1.81, 15.39, 44.45], [3.72, 12.74, 44.49], [1.82, 12.73, 41.95], [3.72, 15.4, 41.95], [1.82, 15.4, 39.39], [3.73, 12.74, 39.39], [1.86, 12.69, 36.86], [3.79, 15.32, 36.89], [1.77, 15.55, 34.5], [3.72, 13.03, 34.39], [1.81, 10.08, 44.45], [3.72, 7.42, 44.49], [1.82, 7.41, 41.95], [3.72, 10.08, 41.95], [1.82, 10.08, 39.39], [3.73, 7.42, 39.39], [1.79, 7.33, 36.88], [3.78, 10.08, 36.77], [1.79, 9.84, 34.32], [3.9, 7.34, 34.51]], "largest_force_eV_per_A": 0.065}, "notes_on_the_results": {"warnings": ["The Fermi level has reached r²SCAN's own conduction band, whose carriers hold it back, so the barriers are less sure. The edges are read just behind the relaxed atoms."]}, "run_times": ["structure search with the learned potential PET-MAD and D3 (204 atoms): 395 s on 16 vCPUs (AMD EPYC).", "r²SCAN+rVV10 potentials and edges of a bulk crystal in our DFT code (24 atoms): 14 s on 16 vCPUs (AMD EPYC).", "HSE06 band edges of a bulk crystal in our DFT code (24 atoms): 10 s on 60 vCPUs (AMD EPYC).", "r²SCAN+rVV10 relaxation of a slab in our DFT code, 3 runs (60 to 204 atoms): 99 to 1,761 s each on 16 vCPUs (AMD EPYC, Intel Xeon).", "r²SCAN+rVV10 single point of a slab in our DFT code, 3 runs (60 to 204 atoms): 147 to 954 s each on 16 vCPUs (Intel Xeon)."]}